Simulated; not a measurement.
{"material": "R32 Ni₃S₂(10-11) on P4₂/m PdS(001)", "family": "metals on semiconductors and insulators", "design": {"substrate": "PdS", "film": "Ni3S2", "fit": 1}, "method": "One abrupt interface between two stoichiometric slabs in vacuum, at 0 K, with the film strained to the substrate. Indices are on the axes of each space group's standard setting. Each crystal was relaxed beforehand in r²SCAN+rVV10 in VASP. The learned potential PET-MAD ranked its faces and endings, and with D3 chose the arrangement, and but for magnetic metals and some other magnets set the film's thinning and inner displacements and each slab's far face, which DFT holds as they are. r²SCAN+rVV10 in our DFT code (PAW, 480 eV, dipole correction) relaxed up to 6 Å on each side of the interface, and the same atoms of each slab alone, for up to three pairs of endings. The values are those of the pair with the highest work of separation less the cost of its two cuts, which is the potential's less what the bare slabs gain in DFT. Band edges are those of the unstrained bulk crystals in HSE06, plus any spin–orbit shift from r²SCAN in VASP, lined up by the atoms' potentials in each slab's middle, and followed to the interface along any field there.", "check_against_measurements": {"summary": "The barriers were compared with published measurements on 249 pairs, whatever face was measured and with a pair's two barriers related by its measured gap, and were 0.45 eV off for electrons and 0.53 for holes (root mean square), with the largest misses on wide gaps. Their differences between two substrates under one metal beat predicting none, though for electrons only narrowly without the gaps of over 5 eV, but those between two metals on one substrate didn't: they were 0.44 eV off against 0.38, though 70% of those measured at 0.2 eV or more had the right sign. The works were compared with those of 62 pairs, mostly from liquid drops on ceramics or glass and then raised by 28% (the median by which the solid metals' calculated surface energies exceed their liquids' measured surface tensions), and were 0.76 J/m² too high on average, most of all on nitrides, SiC and diamond, and their differences were worse than predicting none (1.04 against 0.54 J/m²). The dipole is unchecked. Where two metals' barriers were calculated to differ by 0.65 eV or more, the measured difference was typically a third of that, so a ranking of metals is the calculation's, and may not hold in real contacts. The 25 electron barriers that were calculated at 0.6 eV or less, with 1.5 eV or more for holes, were 0.5 eV too low on average. About a fifth of the library was added after this comparison: most of its magnets, ordered alloys and semimetals, every crystal of over 24 atoms, and those with Pr, Nd or a noble gas. Eleven electron barriers with those metals, seven of them Cr's, were then 0.77 eV off, or 0.43 without Cr on BN, which was 2.2 eV too low. Three more were stopped unfinished.", "properties": {"electron barrier": {"bar": "missed, with an error in a change of substrate of 0.63 eV, against a bar of 0.40 and 1.31 for predicting no change", "least_change_taken_as_resolved": "0.65 eV"}, "hole barrier": {"bar": "missed, with an error in a change of substrate of 0.80 eV, against a bar of 0.40 and 1.71 for predicting no change", "least_change_taken_as_resolved": "0.8 eV"}}, "failed": {"a barrier's change between two metals on one substrate": "an error of 0.44 eV, against a bar of 0.40 and 0.38 for predicting no change", "work of separation": "an error in a change of 1.04 J/m², against a bar of 0.45 and 0.54 for predicting no change"}}, "known_limit": "Against measurements of liquid metals on crystals with a gap, this method's works of separation did worse than predicting no change. They are those of ideal, clean faces, and can be many times the measured ones, above all on diamond, SiC and nitrides.", "warnings": ["Nothing tests how far the two crystals would react in time, or whether this interface could be grown. Other faces, endings or oxygen contents can give very different values."], "caution": "Some of these results are doubtful; see the notes after them.", "substrate": {"formula": "PdS", "space_group": "P4_2/m", "lattice_lengths_A": [6.448, 6.448, 6.615], "face": "(001)", "cells_in_the_ending": 2, "outer_planes_before_relaxing": "Pd₃, Pd₂S₈ at 1.7 Å", "on_the_relaxed_bare_face": "each element's outermost atom lies at a depth of 0.0 Å for Pd and 0.3 Å for S", "hse06_gap_eV": 0.88, "r2scan_rvv10_gap_without_spin_orbit_coupling_eV": 0.17, "spin_orbit_coupling_included": true, "bare_ionisation_energy_eV": 6.24, "bare_electron_affinity_eV": 5.36}, "film": {"formula": "Ni3S2", "space_group": "R32", "lattice_lengths_A": [5.659, 5.659, 7.032], "face": "(10-11)", "cells_in_the_ending": 1, "outer_planes_before_relaxing": "NiS, Ni at 1.0 Å, NiS at 2.0 Å", "on_the_relaxed_bare_face": "each element's outermost atom lies at a depth of 0.0 Å for S and 0.1 Å for Ni", "note": "The lattice lengths are the unstrained crystal's, and the bare levels the strained film's.", "bare_work_function_eV": 4.69}, "fit": "5 cells of Ni₃S₂(10-11) on 2 of PdS(001), with [11-2-3] along [110], in 83.1 Å² and 187 atoms; the film is strained by +1.9% and +0.9% in the plane and −1.3% along its normal", "values": {"electron_barrier_eV": -0.01, "hole_barrier_eV": 0.89, "work_of_separation_J_per_m2": 1.24, "shortest_distance_across_A": 2.26, "interface_dipole_eV": -0.66}, "standard_errors": {"electron_barrier_eV": 0.2, "hole_barrier_eV": 0.2, "interface_dipole_eV": 0.2}, "definitions": {"electron_barrier_eV": "The substrate's conduction edge less the Fermi level.", "hole_barrier_eV": "The Fermi level less the substrate's valence edge.", "work_of_separation_J_per_m2": "The energy to part the interface into two relaxed slabs, with the film still strained.", "shortest_distance_across_A": "The shortest distance between an atom of the substrate and one of the film.", "interface_dipole_eV": "How far joining raises the film's levels against the substrate's, from where a common vacuum level puts them.", "standard_errors": "Rough allowances for tied endings, a field in a slab, charge in r²SCAN's bands or a semimetal's gap on the k-mesh. They aren't statistical, and leave out the method's own error."}, "search": ["the learned potential PET-MAD, with D3's dispersion, relaxed 64 placings, and has a work of separation of 1.28 J/m² for this one", "PdS(001) is made neutral by a partly filled outer plane, and ends, before relaxing and in 2 cells of its face, in Pd₃, Pd₂S₈ at 1.7 Å", "Ni₃S₂ ends, before relaxing and in one cell of its face, in NiS, Ni at 1.0 Å, NiS at 2.0 Å", "Ni₃S₂ is chiral, and the search may have laid it in either hand"], "other_endings": [], "bonding": "shortest distance across 2.26 Å (S–Pd, the film's atom first); contacts within 1.17 times their covalent radii and 0.7 Å of both atoms' shortest: S–Pd 2.4 per nm² at 2.26–2.31 Å, Ni–S 3.6 per nm² at 2.28–2.33 Å, Ni–Pd 10.8 per nm² at 2.52–2.93 Å", "structure": {"cell_A": [[6.448, 6.448, 0.0], [-6.448, 6.448, 0.0], [0.0, 0.0, 48.0]], "symbols": "Pd Pd Pd S S S S Pd Pd S S S S Pd Pd Pd Pd Pd Pd S S S S Pd Pd S S S S Pd Pd Pd Pd Pd Pd S S S S Pd Pd S S S S Pd Pd Pd Pd Pd Pd S S S S Pd Pd S S S S Pd Pd Pd Pd Pd Pd S S S S Pd Pd S S S S Pd Pd Pd Pd Pd Pd S S S S Pd Pd S S S S Pd Pd Pd Pd Pd Pd S S S S Pd Pd S S S S Pd Pd Pd Ni S Ni S Ni Ni S Ni S Ni Ni S Ni S Ni Ni S Ni S Ni Ni S Ni S Ni Ni S Ni S Ni Ni S Ni S Ni Ni S Ni S Ni Ni S Ni S Ni Ni S Ni S Ni Ni S Ni S Ni Ni S Ni S Ni Ni S Ni S Ni Ni S Ni S Ni Ni S Ni S Ni", "substrate_atoms": 112, "positions_from_the_learned_potential_A": [[3.25, 3.26, 7.68], [-2.42, 5.81, 7.32], [-3.04, 3.17, 7.74], [2.31, 5.37, 7.91], [-1.88, 7.77, 8.19], [-4.46, 5.19, 8.04], [4.33, 7.51, 8.01], [-0.01, 0.05, 8.14], [0.21, 6.35, 8.07], [1.32, 1.99, 8.3], [-1.2, 10.93, 8.3], [1.33, 8.43, 8.3], [-0.84, 4.19, 7.75], [0.03, 9.65, 9.82], [3.51, 4.94, 9.88], [-3.45, 8.02, 9.94], [0.0, 3.24, 9.74], [-3.1, 4.89, 9.92], [3.01, 7.95, 9.91], [-1.2, 10.89, 11.38], [1.19, 2.03, 11.36], [-1.25, 4.44, 11.31], [1.23, 8.42, 11.39], [-6.44, 6.45, 11.55], [-0.01, 6.42, 11.52], [-1.98, 7.68, 11.7], [1.99, 5.21, 11.66], [4.48, 7.67, 11.7], [-4.46, 5.21, 11.71], [3.22, 6.45, 13.19], [1.66, 3.43, 13.19], [-1.66, 9.47, 13.19], [-3.22, 6.45, 13.19], [1.66, 9.87, 13.19], [-1.66, 3.02, 13.19], [1.98, 5.2, 14.7], [-1.98, 7.69, 14.7], [-4.46, 5.2, 14.7], [4.46, 7.69, 14.7], [0.0, 0.0, 14.84], [0.0, 6.45, 14.84], [1.25, 1.98, 14.98], [-1.25, 10.91, 14.98], [1.25, 8.43, 14.98], [-1.25, 4.46, 14.98], [-0.0, 9.67, 16.49], [3.43, 4.79, 16.49], [-3.43, 8.11, 16.49], [0.0, 3.22, 16.49], [-3.02, 4.79, 16.49], [3.02, 8.11, 16.49], [-1.25, 10.91, 18.01], [1.25, 1.98, 18.01], [-1.25, 4.46, 18.01], [1.25, 8.43, 18.01], [0.0, 0.0, 18.15], [0.0, 6.45, 18.15], [-1.98, 7.69, 18.29], [1.98, 5.2, 18.29], [4.46, 7.69, 18.29], [-4.46, 5.2, 18.29], [3.22, 6.45, 19.8], [1.66, 3.43, 19.8], [-1.66, 9.47, 19.8], [-3.22, 6.45, 19.8], [1.66, 9.87, 19.8], [-1.66, 3.02, 19.8], [1.98, 5.2, 21.32], [-1.98, 7.69, 21.32], [-4.46, 5.2, 21.32], [4.46, 7.69, 21.32], [0.0, 0.0, 21.46], [0.0, 6.45, 21.46], [1.25, 1.98, 21.59], [-1.25, 10.91, 21.59], [1.25, 8.43, 21.59], [-1.25, 4.46, 21.59], [-0.0, 9.67, 23.11], [3.43, 4.79, 23.11], [-3.43, 8.11, 23.11], [0.0, 3.22, 23.11], [-3.02, 4.79, 23.11], [3.02, 8.11, 23.11], [-1.23, 10.86, 24.67], [1.24, 1.96, 24.53], [-1.25, 4.48, 24.63], [1.24, 8.44, 24.64], [0.03, 12.86, 24.79], [-0.03, 6.47, 24.76], [-2.03, 7.65, 24.98], [1.97, 5.28, 24.84], [4.5, 7.71, 24.85], [-4.43, 5.17, 24.99], [3.3, 6.43, 26.35], [1.62, 3.44, 26.22], [-1.5, 9.38, 26.48], [-3.21, 6.37, 26.59], [1.63, 9.83, 26.52], [-1.63, 3.0, 26.41], [2.09, 5.2, 27.95], [-1.98, 7.54, 28.3], [-4.43, 5.05, 28.07], [4.61, 7.63, 27.78], [0.04, 12.74, 27.97], [0.02, 6.36, 28.22], [1.55, 1.68, 27.64], [-1.1, 10.73, 28.31], [1.17, 8.43, 28.39], [-1.04, 4.24, 28.39], [3.23, 3.3, 28.65], [0.41, 2.61, 29.36], [2.94, 7.37, 29.34], [1.73, 10.14, 40.56], [0.31, 11.8, 40.68], [-1.63, 11.1, 39.71], [-0.99, 9.14, 38.71], [-0.04, 12.64, 38.62], [1.93, 10.16, 36.72], [0.34, 11.75, 36.66], [-1.59, 11.12, 35.71], [-0.94, 9.19, 34.75], [0.01, 12.75, 34.69], [1.98, 10.22, 32.73], [0.43, 11.87, 32.69], [-1.5, 11.17, 31.77], [-0.83, 9.26, 30.91], [1.3, 8.97, 30.59], [-2.14, 8.85, 40.56], [2.89, 4.06, 40.68], [0.95, 3.36, 39.71], [-4.86, 7.85, 38.71], [2.54, 4.9, 38.62], [-1.93, 8.87, 36.72], [2.92, 4.01, 36.66], [0.99, 3.38, 35.71], [-4.8, 7.91, 34.76], [2.58, 5.02, 34.7], [-1.91, 8.93, 32.76], [2.97, 4.11, 32.71], [1.03, 3.47, 31.76], [-4.68, 7.96, 30.88], [-2.44, 7.84, 30.52], [0.44, 1.11, 40.56], [-0.98, 2.77, 40.68], [3.53, 8.52, 39.71], [4.17, 6.56, 38.71], [-1.33, 3.61, 38.62], [0.64, 1.14, 36.72], [-0.95, 2.72, 36.66], [3.57, 8.54, 35.71], [4.23, 6.62, 34.76], [-1.3, 3.73, 34.7], [0.72, 1.23, 32.79], [-0.93, 2.88, 32.68], [3.66, 8.62, 31.66], [4.4, 6.63, 30.91], [-6.34, 6.47, 30.73], [3.02, 6.27, 40.56], [1.6, 7.93, 40.68], [-0.34, 7.23, 39.71], [0.3, 5.27, 38.71], [1.25, 8.77, 38.62], [3.22, 6.29, 36.72], [1.63, 7.88, 36.66], [-0.3, 7.25, 35.71], [0.35, 5.32, 34.76], [1.29, 8.88, 34.69], [3.3, 6.38, 32.78], [1.71, 8.0, 32.7], [-0.23, 7.34, 31.79], [0.43, 5.43, 30.92], [2.62, 5.1, 30.75], [-0.85, 4.98, 40.56], [-2.27, 6.64, 40.68], [-4.21, 5.94, 39.71], [-3.57, 3.98, 38.71], [-2.62, 7.48, 38.62], [-0.64, 5.0, 36.72], [-2.24, 6.59, 36.66], [-4.17, 5.96, 35.71], [-3.53, 4.03, 34.74], [-2.58, 7.59, 34.7], [-0.62, 5.1, 32.79], [-2.2, 6.71, 32.68], [-4.06, 6.03, 31.68], [-3.54, 4.08, 30.78], [-1.34, 4.01, 30.62]], "relaxed_positions_A": [[3.25, 3.26, 7.68], [-2.42, 5.81, 7.32], [-3.04, 3.17, 7.74], [2.31, 5.37, 7.91], [-1.88, 7.77, 8.19], [-4.46, 5.19, 8.04], [4.33, 7.51, 8.01], [-0.01, 0.05, 8.14], [0.21, 6.35, 8.07], [1.32, 1.99, 8.3], [-1.2, 10.93, 8.3], [1.33, 8.43, 8.3], [-0.84, 4.19, 7.75], [0.03, 9.65, 9.82], [3.51, 4.94, 9.88], [-3.45, 8.02, 9.94], [0.0, 3.24, 9.74], [-3.1, 4.89, 9.92], [3.01, 7.95, 9.91], [-1.2, 10.89, 11.38], [1.19, 2.03, 11.36], [-1.25, 4.44, 11.31], [1.23, 8.42, 11.39], [-6.44, 6.45, 11.55], [-0.01, 6.42, 11.52], [-1.98, 7.68, 11.7], [1.99, 5.21, 11.66], [4.48, 7.67, 11.7], [-4.46, 5.21, 11.71], [3.22, 6.45, 13.19], [1.66, 3.43, 13.19], [-1.66, 9.47, 13.19], [-3.22, 6.45, 13.19], [1.66, 9.87, 13.19], [-1.66, 3.02, 13.19], [1.98, 5.2, 14.7], [-1.98, 7.69, 14.7], [-4.46, 5.2, 14.7], [4.46, 7.69, 14.7], [0.0, 0.0, 14.84], [0.0, 6.45, 14.84], [1.25, 1.98, 14.98], [-1.25, 10.91, 14.98], [1.25, 8.43, 14.98], [-1.25, 4.46, 14.98], [0.0, 9.67, 16.49], [3.43, 4.79, 16.49], [-3.43, 8.11, 16.49], [0.0, 3.22, 16.49], [-3.02, 4.79, 16.49], [3.02, 8.11, 16.49], [-1.25, 10.91, 18.01], [1.25, 1.98, 18.01], [-1.25, 4.46, 18.01], [1.25, 8.43, 18.01], [0.0, 0.0, 18.15], [0.0, 6.45, 18.15], [-1.98, 7.69, 18.29], [1.98, 5.2, 18.29], [4.46, 7.69, 18.29], [-4.46, 5.2, 18.29], [3.22, 6.45, 19.8], [1.66, 3.43, 19.8], [-1.66, 9.47, 19.8], [-3.22, 6.45, 19.8], [1.66, 9.87, 19.8], [-1.66, 3.02, 19.8], [1.98, 5.2, 21.32], [-1.98, 7.69, 21.32], [-4.46, 5.2, 21.32], [4.46, 7.69, 21.32], [0.0, 0.0, 21.46], [0.0, 6.45, 21.46], [1.25, 1.98, 21.59], [-1.25, 10.91, 21.59], [1.25, 8.43, 21.59], [-1.25, 4.46, 21.59], [0.0, 9.67, 23.11], [3.43, 4.79, 23.11], [-3.43, 8.11, 23.11], [0.0, 3.22, 23.11], [-3.02, 4.79, 23.11], [3.02, 8.11, 23.11], [-1.27, 10.82, 24.69], [1.21, 1.89, 24.51], [-1.27, 4.46, 24.65], [1.23, 8.42, 24.65], [-0.0, 12.81, 24.76], [-0.05, 6.46, 24.74], [-2.05, 7.64, 25.0], [1.93, 5.22, 24.78], [4.5, 7.71, 24.82], [-4.45, 5.15, 24.99], [3.26, 6.4, 26.26], [1.56, 3.37, 26.18], [-1.6, 9.35, 26.54], [-3.25, 6.36, 26.6], [1.63, 9.81, 26.52], [-1.65, 2.98, 26.44], [2.01, 5.11, 27.71], [-1.92, 7.53, 28.22], [-4.47, 5.03, 28.07], [4.54, 7.55, 27.76], [-0.01, 12.71, 27.96], [0.08, 6.33, 28.16], [1.48, 1.62, 27.66], [-1.16, 10.72, 28.33], [1.22, 8.39, 28.4], [-1.01, 4.2, 28.41], [3.14, 3.65, 29.02], [0.52, 2.68, 29.41], [3.01, 7.48, 29.45], [1.81, 10.22, 40.62], [0.39, 11.88, 40.74], [-1.56, 11.18, 39.78], [-0.92, 9.22, 38.77], [0.03, 12.72, 38.69], [2.01, 10.24, 36.78], [0.42, 11.83, 36.72], [-1.51, 11.2, 35.77], [-0.88, 9.26, 34.8], [0.08, 12.82, 34.74], [2.05, 10.3, 32.79], [0.51, 11.93, 32.74], [-1.43, 11.25, 31.82], [-0.79, 9.34, 30.93], [1.33, 8.99, 30.65], [-2.06, 8.93, 40.62], [2.97, 4.14, 40.74], [1.02, 3.45, 39.78], [-4.78, 7.93, 38.77], [2.61, 4.99, 38.69], [-1.86, 8.95, 36.78], [3.0, 4.09, 36.72], [1.06, 3.46, 35.77], [-4.73, 7.98, 34.82], [2.65, 5.09, 34.77], [-1.85, 8.99, 32.79], [3.05, 4.18, 32.81], [1.13, 3.55, 31.81], [-4.57, 8.02, 30.92], [-2.4, 8.01, 30.39], [0.52, 1.2, 40.62], [-0.9, 2.86, 40.74], [3.6, 8.6, 39.78], [4.24, 6.64, 38.77], [-1.26, 3.7, 38.69], [0.72, 1.22, 36.78], [-0.87, 2.8, 36.72], [3.64, 8.62, 35.77], [4.32, 6.7, 34.84], [-1.23, 3.8, 34.76], [0.79, 1.3, 32.83], [-0.84, 2.96, 32.73], [3.72, 8.71, 31.76], [4.48, 6.75, 31.01], [-6.28, 6.54, 30.75], [3.1, 6.35, 40.62], [1.68, 8.01, 40.74], [-0.27, 7.31, 39.78], [0.37, 5.35, 38.77], [1.32, 8.85, 38.69], [3.3, 6.38, 36.78], [1.71, 7.96, 36.72], [-0.22, 7.33, 35.77], [0.43, 5.4, 34.82], [1.35, 8.97, 34.75], [3.36, 6.49, 32.88], [1.75, 8.08, 32.75], [-0.21, 7.4, 31.8], [0.49, 5.5, 30.95], [2.7, 5.26, 30.91], [-0.77, 5.06, 40.62], [-2.19, 6.72, 40.74], [-4.13, 6.02, 39.78], [-3.49, 4.06, 38.77], [-2.55, 7.56, 38.69], [-0.57, 5.09, 36.78], [-2.16, 6.67, 36.72], [-4.09, 6.04, 35.77], [-3.45, 4.11, 34.81], [-2.51, 7.66, 34.76], [-0.54, 5.17, 32.84], [-2.12, 6.76, 32.76], [-3.99, 6.09, 31.74], [-3.46, 4.13, 30.84], [-1.25, 4.03, 30.68]], "largest_force_eV_per_A": 0.072}, "notes_on_the_results": {"warnings": ["Alone, the slab of PdS has states deep in its gap, as a face that isn't fully reconstructed does. Its bare levels, the dipole and the work may therefore be far from a real surface's, and so may the line-up where the crystals hardly bond.", "The Fermi level has reached r²SCAN's own conduction band, whose carriers hold it back, so the barriers are less sure. The edges are read just behind the relaxed atoms.", "A negative barrier's size isn't reliable, since the edges were corrected after the charge had settled, and the k-mesh misses the band's extremum. It means that there is little or no barrier, and that the other is about the gap.", "The joined cell has rearranged, moving an atom of Pd in PdS by 2.1 Å, and another search could end elsewhere.", "Alone, the slab of PdS has rearranged, moving an atom of Pd by 2.1 Å, much as in the joined cell. Its bare levels are that slab's, and the work is measured against it."]}, "run_times": ["structure search with the learned potential PET-MAD and D3 (187 atoms): 560 s on 16 vCPUs (AMD EPYC).", "r²SCAN+rVV10 potentials and edges of a bulk crystal in our DFT code (16 atoms): 8 s on 16 vCPUs (Intel Xeon).", "HSE06 band edges of a bulk crystal in our DFT code (16 atoms): 10 s on 16 vCPUs (AMD EPYC).", "r²SCAN+rVV10 relaxation of a slab in our DFT code, 3 runs (75 to 187 atoms): 69 to 606 s each on 16 vCPUs (AMD EPYC, Intel Xeon).", "r²SCAN+rVV10 single point of a slab in our DFT code (187 atoms): 438 s on 60 vCPUs (Intel Xeon).", "r²SCAN+rVV10 single point of a slab in our DFT code, 2 runs (75 to 112 atoms): 123 to 195 s each on 16 vCPUs (AMD EPYC, Intel Xeon)."]}